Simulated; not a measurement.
{"title": "Diffusion of W through θ-TaN, as an interstitial", "series": ["Guests in θ-TaN, between the sites", "W in conducting nitrides, between the sites"], "method": "Plane-wave PAW DFT in our DFT code, in a neutral periodic cell of the ideal crystal, of fixed size, at 0 K, with no zero-point energy or spin–orbit coupling. The learned potential PET-OMat-S 1.0 proposed starting structures, and gives none of the values. r²SCAN relaxed them with quicker settings: a 2×2×2 k-mesh, a smearing of 0.2 eV, coarser grids, larger cores for a host's late metals, and plane waves that fade out around 390 eV. r²SCAN's energies are single points at those structures, on a 6×6×6 mesh (interpolated from a coarser one) with that cutoff at 510 eV and a search for lower electronic and magnetic states, and are extrapolated from a smearing of 0.1 eV to none. PBEsol, RPBE and optB86b-vdW gave single points on the coarse mesh, with spin only where r²SCAN has moments and with those structures stretched to each one's own lattice, and take r²SCAN's correction for the mesh. HSE06 did likewise at r²SCAN's lattice, for r²SCAN's lowest form and highest saddle alone, though a hybrid on so coarse a mesh is unreliable in a conductor. Tantalum has 13 valence electrons.", "search": "The potential found 21 forms and tried 161 paths between them. r²SCAN then made 29 relaxations, screened the saddles that could matter by single points, and made 18 climbing-image elastic bands, from bent starts. No saddle's vibrations were calculated. The search lets the guest push out a host atom that stays near, but adds no other defect to the ideal crystal. This is diffusion through the perfect lattice, while in a real film grain boundaries are often much faster.", "definitions": "The migration barrier is the highest saddle of the lowest path found on which the guest can travel without end, over the defect's lowest form. The highest saddle over the guest's own element is the solution energy plus the barrier. The guest comes from body-centred cubic W. A relaxation volume is by how much the defect would swell the crystal at a fixed shape (which the bulk modulus also assumes), and directions are on the conventional cell's three axes.", "known_errors": "Interstitials' barriers in compounds haven't been checked against measurements. In tests, a final mesh 1.6 times as dense moved 9 barriers by 0.01 eV on average (0.4% of their size, and 0.03 eV at most), and 21 vacancies' formation energies by 0.03 eV on average (1.4% of their size, and 0.13 eV at most). Cells of twice the size moved 14 barriers by 0.09 eV on average (3.0% of their size, and 0.39 eV at most), and 12 vacancies' formation energies by 0.07 eV on average (2.3% of their size, and 0.29 eV at most). VASP in our DFT code's place moved 7 barriers by 0.01 eV on average (0.3% of their size, and 0.02 eV at most), and 4 vacancies' formation energies by 0.01 eV on average (0.3% of their size, and 0.02 eV at most). The search can miss a lower path or form. Of 53 routes that a test searched again, twice as hard and with other potentials, 4 ended with a saddle or a resting form over 0.1 eV lower, and 2 with one that much higher, by up to 23% of the barrier. ", "host": {"name": "θ-TaN", "structure": "WC type", "space_group": "P-6m2 (187)", "r²SCAN lattice constants, Å": [2.936, 2.936, 2.885], "r²SCAN bulk modulus, GPa": 357, "supercell": "128 sites, at least 11.54 Å from their images", "formation energy, eV per atom": {"r²SCAN": -1.33, "PBEsol": -1.33, "RPBE": -0.94, "optB86b-vdW": -1.33}, "r²SCAN mean Bader charges, e": {"Ta": 1.66, "N": -1.66}, "r²SCAN chemical potentials, in eV from the pure elements'": {"Ta-rich": {"Ta": 0.0, "N": -2.65}, "N-rich": {"Ta": -2.65, "N": 0.0}}}, "values": {"migration barrier, eV": {"r²SCAN": 1.91, "PBEsol": 2.01, "RPBE": 1.87, "optB86b-vdW": 1.82, "HSE06": 2.05}, "solution energy, eV": {"r²SCAN": 14.63, "PBEsol": 14.2, "RPBE": 13.49, "optB86b-vdW": 14.07}, "highest saddle over the guest's own element, eV": {"r²SCAN": 16.53, "PBEsol": 16.21, "RPBE": 15.37, "optB86b-vdW": 15.89}, "directions": "That barrier is for travel within the (0 0 1) plane or any equivalent.", "migration barrier in all three dimensions (an upper bound), eV": {"r²SCAN": 2.82, "PBEsol": 2.78, "RPBE": 2.85, "optB86b-vdW": 2.69}, "agreement": "r²SCAN, PBEsol, RPBE and optB86b-vdW put the migration barrier from 1.82 to 2.01 eV, a spread of 10% of r²SCAN's value."}, "rates": {"about": "Each is log₁₀ of a rate in s⁻¹, as ν exp(−E/kT) with that functional's energy. ν is 5.1 THz, the frequency in a sine-shaped well of the limiting hop's r²SCAN height, length and mass. That leaves out the entropy and the number of equivalent hops, which can add two or more decades, and an error of 0.1 eV is 0.75 decades at 400 °C.", "one interstitial's passages over the highest saddle": {"100 °C": {"r²SCAN": -13.0, "PBEsol": -14.4, "RPBE": -12.6, "optB86b-vdW": -11.9}, "400 °C": {"r²SCAN": -1.6, "PBEsol": -2.3, "RPBE": -1.3, "optB86b-vdW": -0.9}, "800 °C": {"r²SCAN": 3.8, "PBEsol": 3.3, "RPBE": 3.9, "optB86b-vdW": 4.2}}}, "the lowest form, in r²SCAN": {"form": "The guest lies off the sites, 0.87 Å from the nearest. Empty or shared site: N (0.9 Å from the guest). An atom of N (2.1 Å from the guest) lies off the sites, 1.89 Å from an atom of Ta.", "guest's nearest atoms' distances, Å": {"N": [2.06, 2.26, 2.28], "Ta": [2.35, 2.36, 2.39, 2.41]}, "guest's Bader charge, e": -0.2, "guest's Bader volume, Å³": 14.7, "guest's moment, μB": 0.0, "relaxation volume, Å³": 27.3, "atoms around the guest (x y z from it, Å)": "N -1.81 -0.29 -0.94; N 0.82 -2.10 0.10; N 2.22 0.51 0.11; Ta 0.88 1.58 -1.51; Ta -0.80 -1.40 1.73; Ta -0.66 -1.66 -1.58; Ta 0.82 1.53 1.67; Ta 2.27 -1.19 -1.35; Ta -2.09 1.53 -1.36; Ta -2.12 1.35 1.57; Ta 2.24 -1.18 1.56; N -0.62 0.66 -2.95; N -2.21 -2.25 0.27; N -0.71 0.53 3.08; N 0.82 3.14 0.10"}, "the highest saddle, in r²SCAN": {"on a hop in which": "the guest moves 1.38 Å", "guest's nearest atoms' distances, Å": {"N": [1.92], "Ta": [2.28, 2.36, 2.49]}, "guest's Bader charge, e": -0.09, "guest's Bader volume, Å³": 14.8, "guest's moment, μB": 0.0, "relaxation volume, Å³": 29.0, "atoms around the guest (x y z from it, Å)": "N -0.96 -0.69 1.51; Ta -1.46 1.12 -1.35; Ta 0.40 -1.97 -1.24; Ta 1.97 0.98 -1.17; Ta -1.21 1.16 1.89; Ta 0.50 -1.86 1.77; N 0.35 0.06 -2.61; Ta 1.84 0.91 1.74; N -2.77 0.11 0.16; N -1.14 -2.70 0.19; N -1.18 2.70 0.30; N 1.88 -2.61 0.28; N 1.86 2.62 0.29; Ta -2.58 -1.64 -1.16; N 0.44 0.12 3.31; N 3.33 0.07 0.29"}, "path": {"about": "Energies here are r²SCAN's with the quicker settings, over form A, which is the lowest with the final ones. These hops can be repeated without end, and each round advances the guest by 2.54 Å along [1 2 0] on average.", "forms": {"A": {"energy, eV": 0.0, "form": "The guest lies off the sites, 0.87 Å from the nearest. Empty or shared site: N (0.9 Å from the guest). An atom of N (2.1 Å from the guest) lies off the sites, 1.89 Å from an atom of Ta."}, "B": {"energy, eV": 1.54, "form": "The guest lies off the sites, 0.77 Å from the nearest. Empty or shared site: N (0.8 Å from the guest). An atom of N lies off the sites, 1.91 Å from the guest."}, "C": {"energy, eV": 0.2, "form": "The guest lies off the sites, 1.24 Å from the nearest."}}, "hops": [{"from": "A", "to": "B", "in which": "the guest moves 1.38 Å", "top, eV": 1.88}, {"from": "B", "to": "A", "in which": "the guest moves 1.38 Å", "top, eV": 1.88}, {"from": "A", "to": "C", "in which": "an atom of N moves 1.31 Å", "top, eV": 0.91}, {"from": "C", "to": "C", "in which": "the guest moves 0.79 Å and an atom of N moves 0.65 Å", "top, eV": 1.37}, {"from": "C", "to": "A", "in which": "an atom of N moves 1.31 Å", "top, eV": 0.91}]}, "run_times": ["r²SCAN relaxation of the perfect supercell, in our DFT code (128 atoms): 56 s on 16 vCPUs (AMD EPYC).", "r²SCAN single points at the full cutoff, on the fine mesh with a search for lower electronic states, and on the coarse mesh, in our DFT code (128 atoms): 532 s on 16 vCPUs (AMD EPYC).", "single points in PBEsol, RPBE, optB86b-vdW, in our DFT code, 2 runs (128 to 129 atoms): 117 to 664 s each on 8 vCPUs (AMD EPYC).", "relaxations of a reference crystal or molecule in each functional, in our DFT code, 8 runs (1 to 2 atoms): 5 to 23 s each on 8 vCPUs (AMD EPYC).", "a search for forms and paths with the learned potential PET-OMat-S 1.0, which only proposes structures (129 atoms): 9,210 s on 8 vCPUs (AMD EPYC).", "a stretch of the search for the lowest path, which is many r²SCAN relaxations and elastic bands, in our DFT code, 6 runs (129 atoms): 1,388 to 3,635 s each on 16 vCPUs (AMD EPYC, Intel Xeon).", "r²SCAN single points at the full cutoff, on the fine mesh with a search for lower electronic states, and on the coarse mesh, in our DFT code, 4 runs (129 atoms): 372 to 825 s each on 32 vCPUs (AMD EPYC, Intel Xeon).", "single points in HSE06, in our DFT code (129 atoms): 59 s on one H200."]}